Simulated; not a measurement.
{"material": "R-3m TlBiS₂(0001) on Fm-3m Na₂S(111)", "family": "junctions of semiconductors and insulators", "design": {"substrate": "Na2S", "film": "TlBiS2", "fit": 1}, "method": "One abrupt interface between two stoichiometric slabs in vacuum, at 0 K, with the film strained to the substrate. Indices are on the axes of each space group's standard setting. Each crystal was relaxed beforehand in r²SCAN+rVV10 in VASP. The learned potential PET-MAD ranked its faces and endings, and with D3 chose the arrangement, and but for magnetic metals and some other magnets set the film's thinning and inner displacements and each slab's far face, which DFT holds as they are. r²SCAN+rVV10 in our DFT code (PAW, 480 eV, dipole correction) relaxed up to 6 Å on each side of the interface, and the same atoms of each slab alone, for up to three pairs of endings. The values are those of the pair with the highest work of separation less the cost of its two cuts, which is the potential's less what the bare slabs gain in DFT. Band edges are those of the unstrained bulk crystals in HSE06, plus any spin–orbit shift, lined up by the atoms' potentials in each slab's middle, and followed to the interface along any field there. The spin–orbit shifts of TlBiS₂ are HSE06's own, on that build. They're how far the whole zone's edges move, against the mean potential, when the coupling is turned on.", "check_against_measurements": {"summary": "The valence offsets were compared with published measurements on 103 pairs, whatever face was measured, and the conduction offsets on 40, many of them derived from measured gaps. They were 0.91 and 0.93 eV off (root mean square). Half of the valence offsets were within 0.38 eV, but 19 missed by over 1 eV, and the worst by 3.9 eV. Sorted afterwards, those with a face that is said to be made neutral by a partly filled plane, or with a warning of a field, did no better than predicting no change, and those with a gap of over 6 eV were about 1.2 eV off. The work and the dipole are unchecked. About a fifth of the library was added after this comparison: most of its magnets, ordered alloys and semimetals, every crystal of over 24 atoms, and those with Pr, Nd or a noble gas.", "properties": {"valence offset": {"bar": "missed, with a mean error in a change of 0.92 eV, against a bar of 0.35 and 1.76 for predicting no change", "least_change_taken_as_resolved": "0.95 eV"}, "conduction offset": {"bar": "missed, with a mean error in a change of 0.70 eV, against a bar of 0.35 and 1.42 for predicting no change", "least_change_taken_as_resolved": "0.95 eV"}}}, "known_limit": "Our DFT code often warns that a k-mesh, which is shifted off Γ, lacks the crystal's symmetry. For 107 bulk crystals with that warning, the HSE06 gaps were within 0.1 eV of VASP's. Its effect on the slabs is untested.", "warnings": ["Nothing tests how far the two crystals would react in time, or whether this interface could be grown. Other faces, endings or oxygen contents can give very different values."], "caution": "Some of these results are doubtful; see the notes after them.", "substrate": {"formula": "Na2S", "space_group": "Fm-3m", "lattice_lengths_A": [6.476, 6.476, 6.476], "face": "(111)", "cells_in_the_ending": 1, "outer_planes_before_relaxing": "Na, S at 0.9 Å, Na at 1.9 Å", "on_the_relaxed_bare_face": "each element's outermost atom lies at a depth of 0.0 Å for Na and 0.8 Å for S", "hse06_gap_eV": 3.59, "r2scan_rvv10_gap_without_spin_orbit_coupling_eV": 3.07, "spin_orbit_coupling_included": false, "bare_ionisation_energy_eV": 4.66, "bare_electron_affinity_eV": 1.08}, "film": {"formula": "TlBiS2", "space_group": "R-3m", "lattice_lengths_A": [4.101, 4.101, 22.053], "face": "(0001)", "cells_in_the_ending": 2, "outer_planes_before_relaxing": "Tl, S₂ at 2.1 Å", "on_the_relaxed_bare_face": "each element's outermost atom lies at a depth of 0.0 Å for Tl, 1.8 Å for S and 3.4 Å for Bi", "note": "The lattice lengths are the unstrained crystal's, and the bare levels the strained film's.", "hse06_gap_eV": 0.23, "r2scan_rvv10_gap_without_spin_orbit_coupling_eV": 0.58, "spin_orbit_coupling_included": true, "bare_ionisation_energy_eV": 4.25, "bare_electron_affinity_eV": 4.02}, "fit": "4 cells of TlBiS₂(0001) on 3 of Na₂S(111), with [11-20] along [1-21], in 54.5 Å² and 93 atoms; the film is strained by −3.3% and −3.3% in the plane and +3.5% along its normal", "values": {"valence_offset_eV": 1.57, "conduction_offset_eV": -1.78, "work_of_separation_J_per_m2": 0.32, "shortest_distance_across_A": 2.74, "interface_dipole_eV": 1.16, "alignment": "straddling (type I), with the lower conduction edge in TlBiS₂ and the higher valence edge in TlBiS₂"}, "standard_errors": {}, "definitions": {"valence_offset_eV": "The film's valence edge less the substrate's.", "conduction_offset_eV": "The film's conduction edge less the substrate's.", "work_of_separation_J_per_m2": "The energy to part the interface into two relaxed slabs, with the film still strained.", "shortest_distance_across_A": "The shortest distance between an atom of the substrate and one of the film.", "interface_dipole_eV": "How far joining raises the film's levels against the substrate's, from where a common vacuum level puts them."}, "search": ["the learned potential PET-MAD, with D3's dispersion, relaxed 32 placings, and has a work of separation of 0.40 J/m² for this one", "Na₂S ends, before relaxing and in one cell of its face, in Na, S at 0.9 Å, Na at 1.9 Å", "TlBiS₂(0001) is made neutral by a partly filled outer plane, and ends, before relaxing and in 2 cells of its face, in Tl, S₂ at 2.1 Å"], "other_endings": [], "bonding": "shortest distance across 2.74 Å (S–Na, the film's atom first); contacts within 1.17 times their covalent radii and 0.7 Å of both atoms' shortest: S–Na 7.3 per nm² at 2.74–3.17 Å, Tl–Na 5.5 per nm² at 3.17–3.40 Å", "structure": {"cell_A": [[0.0, 7.931, 0.0], [-6.869, -3.966, 0.0], [0.0, 0.0, 53.76]], "symbols": "Na S Na Na S Na Na S Na Na S Na Na S Na Na S Na Na S Na Na S Na Na S Na Na S Na Na S Na Na S Na Na S Na Na S Na Na S Na Tl S S Bi Bi S S Tl Tl S S Bi Bi S S Tl Tl S S Bi Bi S S Tl Tl S S Bi Bi S S Tl Tl S S Bi Bi S S Tl Tl S S Bi Bi S S Tl", "substrate_atoms": 45, "positions_from_the_learned_potential_A": [[-2.28, 1.32, 6.72], [-4.57, 2.65, 7.58], [-6.86, 3.97, 8.55], [-4.59, 2.64, 10.41], [-6.87, 3.97, 11.34], [-2.29, 1.32, 12.27], [-6.87, 3.97, 14.14], [-2.29, 1.32, 15.08], [-4.58, 2.64, 16.01], [-2.29, 1.32, 17.88], [-4.57, 2.59, 18.84], [-6.78, 4.01, 19.7], [-4.9, 2.6, 21.79], [-4.38, -0.09, 22.51], [-2.32, 1.34, 21.58], [-4.57, 5.29, 6.72], [-6.86, -1.32, 7.58], [-2.28, 3.97, 8.55], [-0.01, 2.64, 10.41], [-2.29, 3.97, 11.34], [-4.58, 5.29, 12.27], [-2.29, 3.97, 14.14], [-4.58, -2.64, 15.08], [-0.0, 2.64, 16.01], [-4.58, -2.64, 17.88], [-0.04, 2.66, 18.83], [-2.36, 4.01, 19.66], [-6.76, -1.0, 21.71], [-0.03, 0.25, 22.42], [-4.58, 5.22, 23.8], [-6.86, 1.32, 6.72], [-2.28, 6.61, 7.58], [-4.57, 0.01, 8.55], [-2.3, -1.33, 10.41], [-4.58, -0.0, 11.34], [0.0, 5.29, 12.27], [-4.58, -0.0, 14.14], [-0.0, 5.29, 15.08], [-2.29, 6.61, 16.01], [-0.0, 5.29, 17.88], [-2.27, -1.28, 18.82], [-4.6, -0.08, 19.72], [-2.16, 6.4, 21.64], [-2.49, 3.89, 22.39], [-4.77, 0.6, 25.05], [-1.29, 2.5, 47.04], [-5.96, -1.47, 45.13], [-2.46, 0.51, 45.17], [-3.64, 2.5, 43.51], [-0.19, 0.51, 43.53], [-1.39, 2.5, 41.88], [-4.75, 4.48, 41.91], [-2.49, 0.51, 39.72], [-5.93, -1.47, 39.72], [-0.2, 0.51, 37.55], [-3.64, 2.5, 37.55], [-4.78, 4.48, 35.91], [-1.35, 2.5, 35.91], [-2.49, 0.52, 34.28], [-5.93, -1.47, 34.28], [-3.64, 2.5, 32.11], [-0.2, 0.51, 32.11], [-1.4, 2.51, 29.9], [-4.76, 0.48, 29.96], [-5.91, -1.45, 28.31], [-2.49, 0.54, 28.28], [-3.66, 2.53, 26.65], [-0.15, 0.47, 26.72], [-1.36, 2.54, 24.7], [-1.29, 6.46, 47.04], [-5.96, 2.5, 45.13], [-2.46, 4.48, 45.17], [-3.64, -1.47, 43.51], [-0.19, 4.48, 43.53], [-1.39, 6.46, 41.88], [-4.75, 0.51, 41.91], [-2.49, 4.48, 39.72], [-5.93, 2.5, 39.72], [-0.2, 4.48, 37.55], [-3.64, -1.47, 37.55], [-4.78, 0.52, 35.91], [-1.35, 6.46, 35.91], [-2.49, 4.48, 34.28], [-5.93, 2.5, 34.28], [-3.64, -1.47, 32.11], [-0.2, 4.48, 32.11], [-1.36, 6.46, 29.91], [-4.75, 4.5, 29.93], [-5.93, 2.52, 28.33], [-2.51, 4.5, 28.28], [-3.72, -1.47, 26.61], [-0.15, 4.51, 26.66], [-1.29, 6.61, 24.65]], "relaxed_positions_A": [[-2.28, 1.32, 6.72], [-4.57, 2.65, 7.58], [-6.86, 3.97, 8.55], [-4.59, 2.64, 10.41], [-6.87, 3.97, 11.34], [-2.29, 1.32, 12.27], [-6.87, 3.97, 14.14], [-2.29, 1.32, 15.08], [-4.58, 2.64, 16.01], [-2.29, 1.32, 17.88], [-4.58, 2.59, 18.83], [-6.79, 4.02, 19.71], [-4.91, 2.59, 21.8], [-4.4, -0.08, 22.5], [-2.32, 1.35, 21.69], [-4.57, 5.29, 6.72], [-6.86, -1.32, 7.58], [-2.28, 3.97, 8.55], [-0.01, 2.64, 10.41], [-2.29, 3.97, 11.34], [-4.58, 5.29, 12.27], [-2.29, 3.97, 14.14], [-4.58, -2.64, 15.08], [0.0, 2.64, 16.01], [-4.58, -2.64, 17.88], [-0.04, 2.67, 18.82], [-2.37, 4.0, 19.67], [-6.76, -0.99, 21.74], [-0.03, 0.25, 22.43], [-4.59, 5.21, 23.84], [-6.86, 1.32, 6.72], [-2.28, 6.61, 7.58], [-4.57, 0.01, 8.55], [-2.3, -1.33, 10.41], [-4.58, 0.0, 11.34], [0.0, 5.29, 12.27], [-4.58, 0.0, 14.14], [0.0, 5.29, 15.08], [-2.29, 6.61, 16.01], [0.0, 5.29, 17.88], [-2.27, -1.28, 18.81], [-4.59, -0.07, 19.73], [-2.16, 6.41, 21.64], [-2.5, 3.91, 22.39], [-4.76, 0.61, 25.06], [-1.28, 2.5, 47.05], [-5.94, -1.46, 45.15], [-2.44, 0.51, 45.19], [-3.62, 2.5, 43.53], [-0.18, 0.52, 43.55], [-1.38, 2.5, 41.89], [-4.73, 4.48, 41.92], [-2.48, 0.52, 39.73], [-5.91, -1.46, 39.73], [-0.19, 0.52, 37.56], [-3.62, 2.5, 37.56], [-4.77, 4.49, 35.93], [-1.33, 2.5, 35.93], [-2.48, 0.52, 34.3], [-5.91, -1.46, 34.3], [-3.62, 2.5, 32.13], [-0.19, 0.52, 32.13], [-1.39, 2.51, 29.9], [-4.75, 0.47, 29.98], [-5.9, -1.46, 28.33], [-2.49, 0.53, 28.28], [-3.65, 2.53, 26.66], [-0.14, 0.46, 26.74], [-1.35, 2.52, 24.73], [-1.28, 6.47, 47.05], [-5.94, 2.5, 45.15], [-2.44, 4.48, 45.19], [-3.62, -1.47, 43.53], [-0.18, 4.48, 43.55], [-1.38, 6.47, 41.89], [-4.73, 0.52, 41.92], [-2.48, 4.48, 39.73], [-5.91, 2.5, 39.73], [-0.19, 4.49, 37.56], [-3.62, -1.46, 37.56], [-4.77, 0.52, 35.93], [-1.33, 6.47, 35.93], [-2.48, 4.49, 34.3], [-5.91, 2.5, 34.3], [-3.62, -1.46, 32.13], [-0.19, 4.48, 32.13], [-1.35, 6.47, 29.93], [-4.74, 4.48, 29.95], [-5.91, 2.51, 28.35], [-2.5, 4.5, 28.3], [-3.71, -1.48, 26.62], [-0.14, 4.49, 26.69], [-1.28, 6.57, 24.68]], "largest_force_eV_per_A": 0.055}, "notes_on_the_results": {"warnings": ["TlBiS₂'s bare levels, and so the dipole, are those of its partly filled plane, and may be far from a real surface's. So may the line-up, where the crystals hardly bond.", "Spin–orbit coupling may close or invert TlBiS₂'s gap, so its edges may be out by a few tenths of an eV.", "The joined cell has rearranged, moving an atom of Na in Na₂S by 2.7 Å, and another search could end elsewhere.", "The crystals have begun to react or mix, and the values include that. These atoms have lost at least half of their shortest bonds to their own crystal, and are bonded to the other: 1 Na of Na₂S (from S to S).", "The comparison with measurements had no search of the whole zone, and took every spin–orbit shift from r²SCAN, so it doesn't test how the edges of TlBiS₂ are found here."]}, "run_times": ["structure search with the learned potential PET-MAD and D3 (93 atoms): 161 s on 16 vCPUs (AMD EPYC).", "r²SCAN+rVV10 potentials and edges of a bulk crystal in our DFT code, 2 runs (3 to 4 atoms): 4 to 7 s each on 16 vCPUs (AMD EPYC, Intel Xeon).", "HSE06 band edges of a bulk crystal in our DFT code, 2 runs (3 to 4 atoms): 6 to 9 s each on 16 vCPUs (AMD EPYC, Intel Xeon).", "r²SCAN+rVV10 relaxation of a slab in our DFT code, 3 runs (45 to 93 atoms): 25 to 43 s each on 16 vCPUs (AMD EPYC, Intel Xeon).", "r²SCAN+rVV10 single point of a slab in our DFT code, 3 runs (45 to 93 atoms): 40 to 107 s each on 16 vCPUs (Intel Xeon).", "HSE06 band edges of Na₂S, at listed points and over the zone, in our DFT code (3 atoms): 6 s on 16 vCPUs (AMD EPYC).", "HSE06 band edges of TlBiS₂, at listed points and over the zone, in our DFT code (4 atoms): 13 s on 16 vCPUs (AMD EPYC).", "HSE06 band edges of TlBiS₂ over the zone, without and with spin–orbit coupling, each started from r²SCAN, in our DFT code (4 atoms): 46 s on 16 vCPUs (Intel Xeon)."]}